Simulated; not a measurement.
{"series": "Wet etching of Hf(OH)₃–OHf(OH)₃ by H₃PO₄", "what_changes": "the number of explicit waters", "about": "These values are gathered from the members' own records, and the series may have further members that aren't given here. A pair of members is compared in the methods that have both. The methods disagree on it if two put it in opposite orders, each by more than any stated margin, and it's otherwise too close to tell if one is within that margin. Signs are counted likewise. A percentage is null where the mean size is within the margin. Agreement between methods doesn't show that they're right.", "quantities": [{"quantity": "the free-energy barrier at 25 °C, in kJ/mol, as the largest rise from the separate reactants, their complex or an intermediate", "methods_and_checks": ["Each cluster is a free molecule, whose name gives the bond that breaks after a dash, or as atoms 1 and 2 of its SMILES, and one step's rate isn't a film's etch rate. The functionals' values are def2-TZVPD single points by PySCF 2.15.1, in SMD water unless another continuum is named, on B3LYP-D4's structures, which a learned potential proposed, and with B3LYP-D4's vibrations. Any CCSD(T) is Psi4 1.11's DLPNO, with MP2's correction to the basis limit and ωB97M-V's solvation. The separate reactants are the cluster alone, and the etchant with its waters, each at 1 mol/L but for water, which is pure. Every method's barrier is along the path whose top is the lowest found by ωB97M-V, though it may start from a minimum beside that path, and every method's highest free energy is on that same path, which needn't be the lowest by the other methods. These calculations missed their check against measurements. ωB97M-V's barriers are 13 kJ/mol (17%) off on average for molecules in water, and order 49 of 53 clearly different pairs rightly, but its differences are about as far off as the measured ones are large. Against films' etch rates it's 27 kJ/mol (30%) off for Si, Ge and their compounds, and 44 (54%) too low for metals' oxides. It orders only 24 of 35 clear pairs of films rightly, and wrongly makes nitride faster than silica in dilute HF, and Ge slower than Si in H₂O₂.", "A metal starts with at most four neighbours here, fewer than it has in many solids, and so may react far more easily than its film. Its levels include its uptake of water, which is taken to be fast, so they aren't like for like with a nonmetal's. It can take up only the case's own few waters, which it shares with any second metal, so it may still have too few."], "members": [{"member": "no further water molecules", "note": "Binding first.", "ωB97M-V": 64.8, "PBE0-D3(BJ)": 60.2, "r²SCAN-D4": 62.8, "LC-ωPBE-D3(BJ)": 63.4, "ωB97M-V in C-PCM": 82.9}, {"member": "1 further water molecule", "note": "Binding first.", "ωB97M-V": 59.7, "PBE0-D3(BJ)": 51.8, "r²SCAN-D4": 53.2, "LC-ωPBE-D3(BJ)": 54.9, "ωB97M-V in C-PCM": 86.5}, {"member": "2 further water molecules", "note": "Binding first.", "ωB97M-V": 52.0, "PBE0-D3(BJ)": 44.2, "r²SCAN-D4": 46.5, "LC-ωPBE-D3(BJ)": 50.5, "ωB97M-V in C-PCM": 56.0}, {"member": "3 further water molecules", "note": "Binding first.", "ωB97M-V": 54.5, "PBE0-D3(BJ)": 49.5, "r²SCAN-D4": 48.7, "LC-ωPBE-D3(BJ)": 52.7, "ωB97M-V in C-PCM": 57.5}, {"member": "4 further water molecules", "note": "Binding first.", "ωB97M-V": 51.4, "PBE0-D3(BJ)": 47.2, "r²SCAN-D4": 48.0, "LC-ωPBE-D3(BJ)": 52.6, "ωB97M-V in C-PCM": 59.6}, {"member": "6 further water molecules", "note": "Binding first. Its record lists a doubt.", "ωB97M-V": 52.1, "PBE0-D3(BJ)": 47.9, "r²SCAN-D4": 47.2, "LC-ωPBE-D3(BJ)": 52.9, "ωB97M-V in C-PCM": 57.2}], "agreement": {"margin": 4.0, "all methods": {"on_each_member's_sign": {"agree": 6, "disagree": 0}, "on_each_pair's_order": {"agree": 5, "disagree": 0, "too_close_to_tell": 10}}, "PBE0-D3(BJ) against ωB97M-V": {"on_each_member's_sign": {"agree": 6, "disagree": 0}, "on_each_pair's_order": {"agree": 7, "disagree": 0, "too_close_to_tell": 8}, "mean_difference": -5.62, "mean_absolute_difference_as_percent_of_the_mean_size": 10.1, "mean_absolute_difference_in_changes_between_members_as_percent_of_their_mean_size": 32.1}, "r²SCAN-D4 against ωB97M-V": {"on_each_member's_sign": {"agree": 6, "disagree": 0}, "on_each_pair's_order": {"agree": 9, "disagree": 0, "too_close_to_tell": 6}, "mean_difference": -4.68, "mean_absolute_difference_as_percent_of_the_mean_size": 8.4, "mean_absolute_difference_in_changes_between_members_as_percent_of_their_mean_size": 32.8}, "LC-ωPBE-D3(BJ) against ωB97M-V": {"on_each_member's_sign": {"agree": 6, "disagree": 0}, "on_each_pair's_order": {"agree": 6, "disagree": 0, "too_close_to_tell": 9}, "mean_difference": -1.25, "mean_absolute_difference_as_percent_of_the_mean_size": 3.4, "mean_absolute_difference_in_changes_between_members_as_percent_of_their_mean_size": 41.0}, "ωB97M-V in C-PCM against ωB97M-V": {"on_each_member's_sign": {"agree": 6, "disagree": 0}, "on_each_pair's_order": {"agree": 8, "disagree": 0, "too_close_to_tell": 7}, "mean_difference": 10.9, "mean_absolute_difference_as_percent_of_the_mean_size": 19.5, "mean_absolute_difference_in_changes_between_members_as_percent_of_their_mean_size": 177.7}}}, {"quantity": "the path's highest free energy above the separate reactants at 25 °C, in kJ/mol", "methods_and_checks": ["Each cluster is a free molecule, whose name gives the bond that breaks after a dash, or as atoms 1 and 2 of its SMILES, and one step's rate isn't a film's etch rate. The functionals' values are def2-TZVPD single points by PySCF 2.15.1, in SMD water unless another continuum is named, on B3LYP-D4's structures, which a learned potential proposed, and with B3LYP-D4's vibrations. Any CCSD(T) is Psi4 1.11's DLPNO, with MP2's correction to the basis limit and ωB97M-V's solvation. The separate reactants are the cluster alone, and the etchant with its waters, each at 1 mol/L but for water, which is pure. Every method's barrier is along the path whose top is the lowest found by ωB97M-V, though it may start from a minimum beside that path, and every method's highest free energy is on that same path, which needn't be the lowest by the other methods. These calculations missed their check against measurements. ωB97M-V's barriers are 13 kJ/mol (17%) off on average for molecules in water, and order 49 of 53 clearly different pairs rightly, but its differences are about as far off as the measured ones are large. Against films' etch rates it's 27 kJ/mol (30%) off for Si, Ge and their compounds, and 44 (54%) too low for metals' oxides. It orders only 24 of 35 clear pairs of films rightly, and wrongly makes nitride faster than silica in dilute HF, and Ge slower than Si in H₂O₂.", "A metal starts with at most four neighbours here, fewer than it has in many solids, and so may react far more easily than its film. Its levels include its uptake of water, which is taken to be fast, so they aren't like for like with a nonmetal's. It can take up only the case's own few waters, which it shares with any second metal, so it may still have too few."], "members": [{"member": "no further water molecules", "ωB97M-V": -19.4, "PBE0-D3(BJ)": -30.6, "r²SCAN-D4": -29.2, "LC-ωPBE-D3(BJ)": -25.9, "ωB97M-V in C-PCM": -0.7}, {"member": "1 further water molecule", "ωB97M-V": -48.1, "PBE0-D3(BJ)": -50.7, "r²SCAN-D4": -55.4, "LC-ωPBE-D3(BJ)": -51.9, "ωB97M-V in C-PCM": -52.5}, {"member": "2 further water molecules", "ωB97M-V": -63.6, "PBE0-D3(BJ)": -50.0, "r²SCAN-D4": -65.1, "LC-ωPBE-D3(BJ)": -60.7, "ωB97M-V in C-PCM": -72.9}, {"member": "3 further water molecules", "ωB97M-V": -94.5, "PBE0-D3(BJ)": -80.1, "r²SCAN-D4": -96.0, "LC-ωPBE-D3(BJ)": -98.9, "ωB97M-V in C-PCM": -116.0}, {"member": "4 further water molecules", "ωB97M-V": -110.3, "PBE0-D3(BJ)": -80.6, "r²SCAN-D4": -100.7, "LC-ωPBE-D3(BJ)": -109.1, "ωB97M-V in C-PCM": -137.4}, {"member": "6 further water molecules", "ωB97M-V": -116.8, "PBE0-D3(BJ)": -72.3, "r²SCAN-D4": -103.2, "LC-ωPBE-D3(BJ)": -109.4, "ωB97M-V in C-PCM": -144.9}], "agreement": {"margin": 4.0, "all methods": {"on_each_member's_sign": {"agree": 5, "disagree": 0, "too_close_to_tell": 1}, "on_each_pair's_order": {"agree": 11, "disagree": 2, "too_close_to_tell": 2}}, "PBE0-D3(BJ) against ωB97M-V": {"on_each_member's_sign": {"agree": 6, "disagree": 0}, "on_each_pair's_order": {"agree": 11, "disagree": 2, "too_close_to_tell": 2}, "mean_difference": 14.7, "mean_absolute_difference_as_percent_of_the_mean_size": 25.6, "mean_absolute_difference_in_changes_between_members_as_percent_of_their_mean_size": 53.4}, "r²SCAN-D4 against ωB97M-V": {"on_each_member's_sign": {"agree": 6, "disagree": 0}, "on_each_pair's_order": {"agree": 14, "disagree": 0, "too_close_to_tell": 1}, "mean_difference": 0.517, "mean_absolute_difference_as_percent_of_the_mean_size": 9.6, "mean_absolute_difference_in_changes_between_members_as_percent_of_their_mean_size": 23.8}, "LC-ωPBE-D3(BJ) against ωB97M-V": {"on_each_member's_sign": {"agree": 6, "disagree": 0}, "on_each_pair's_order": {"agree": 14, "disagree": 0, "too_close_to_tell": 1}, "mean_difference": -0.533, "mean_absolute_difference_as_percent_of_the_mean_size": 5.8, "mean_absolute_difference_in_changes_between_members_as_percent_of_their_mean_size": 13.7}, "ωB97M-V in C-PCM against ωB97M-V": {"on_each_member's_sign": {"agree": 5, "disagree": 0, "too_close_to_tell": 1}, "on_each_pair's_order": {"agree": 15, "disagree": 0}, "mean_difference": -12.0, "mean_absolute_difference_as_percent_of_the_mean_size": 24.1, "mean_absolute_difference_in_changes_between_members_as_percent_of_their_mean_size": 44.6}}}]}